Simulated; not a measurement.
{"formula": "BeS", "space_group": "P6_3mc", "property": "phonon spectrum", "method": {"name": "harmonic phonons by finite displacements in r²SCAN", "program": "The DFT code for the forces and phonopy 4.13 for the interpolation, with our own scripts for the force constants and sums", "known_error": "In our tests of r²SCAN on insulators without moments, the highest optical frequency at Γ, without any longitudinal shift, was typically 1.3% from the measured one (91 crystals) and the entropy at 298 K 1.2% (62), with nine in ten within about 6 and 4%, but one soft polar mode was 30% too low."}, "notes": ["The force constants are from frozen waves at 8 distinct wavevectors, on a superlattice that is at least 13 Å across.", "The LO–TO splitting is from Born charges and ε∞ found by perturbation theory with r²SCAN.", "The optical frequencies at Γ are without the shift of the longitudinal modes.", "The sums over the modes are given whether or not the crystal survives to each temperature, and leave out anharmonicity and thermal expansion.", "An instability between the calculated wavevectors could be missed, as could a weak one to a uniform strain.", "The Debye temperature is that of a Debye spectrum with the same mean frequency, and can lie far from the usual one, which rests on the sound waves.", "The dispersion's lines are in the reciprocal axes of the conventional cell, and run from Γ up to the wave that doubles the primitive cell. A point with * is interpolated, which is least sure for the lowest branches, and can make a real mode imaginary. At ζ = 0 the longitudinal modes have their shift for that direction. Only the lowest and the highest modes are listed, and … stands for the rest.", "The remaining notes are on the crystal's structure and ground state.", "The gap in r²SCAN is typically 20 to 30% too narrow, by our tests."], "caution": "Some of these results are doubtful; see the notes after them.", "structure": {"cell": {"a": 3.442, "c": 56.259}, "sites": [["Be", "2a", 0, 0, 0], ["Be", "2a", 0, 0, 0.1499], ["Be", "2a", 0, 0, 0.2999], ["Be", "2b", "1/3", "2/3", 0.05], ["Be", "2b", "1/3", "2/3", 0.1999], ["Be", "2b", "1/3", "2/3", 0.3498], ["Be", "2b", "1/3", "2/3", 0.45], ["Be", "2b", "1/3", "2/3", 0.6], ["Be", "2b", "1/3", "2/3", 0.7499], ["Be", "2b", "1/3", "2/3", 0.8999], ["S", "2a", 0, 0, 0.0375], ["S", "2a", 0, 0, 0.1874], ["S", "2a", 0, 0, 0.3373], ["S", "2b", "1/3", "2/3", 0.0875], ["S", "2b", "1/3", "2/3", 0.2374], ["S", "2b", "1/3", "2/3", 0.3873], ["S", "2b", "1/3", "2/3", 0.4875], ["S", "2b", "1/3", "2/3", 0.6374], ["S", "2b", "1/3", "2/3", 0.7874], ["S", "2b", "1/3", "2/3", 0.9375]], "relaxed_in": "r²SCAN", "starting_structure": "a guess, made by putting other elements into another crystal's structure, and relaxing or resizing it with learned potentials"}, "values": {"has_imaginary_modes": null, "highest_frequency_cm-1": 674, "optical_frequencies_at_gamma_cm-1": [30, 30, 30, 30, 56, 57, 59, 59, 59, 59, 85, 85, 86, 86, 108, 108, 109, 109, 112, 112, 128, 128, 128, 128, 143, 143, 144, 144, 155, 155, 156, 156, 163, 163, 164, 164, 164, 165, 168, 168, 169, 169, 170, 170, 214, 215, 259, 260, 298, 300, 331, 332, 356, 357, 372, 373, 378, 537, 537, 537, 537, 543, 543, 543, 543, 543, 543, 544, 544, 545, 545, 546, 546, 547, 547, 549, 549, 550, 550, 553, 553, 553, 553, 557, 557, 557, 557, 560, 560, 560, 560, 563, 563, 563, 563, 563, 564, 564, 616, 617, 619, 623, 624, 631, 632, 640, 641, 649, 650, 657, 658, 664, 665, 669, 670, 672, 673], "highest_longitudinal_frequency_at_gamma_cm-1": 674, "frequencies_at_zone_boundary_cm-1": {"A": [15, 15, 15, 15, 28, 28, 45, 45, 45, 45, 73, 73, 73, 73, 84, 84, 97, 97, 97, 97, 119, 119, 119, 119, 136, 136, 136, 136, 139, 139, 150, 150, 150, 150, 160, 160, 160, 160, 166, 166, 166, 166, 170, 170, 170, 170, 190, 190, 238, 238, 280, 280, 316, 316, 345, 345, 366, 366, 377, 377, 537, 537, 537, 537, 543, 543, 543, 543, 544, 544, 544, 544, 545, 545, 545, 545, 548, 548, 548, 548, 551, 551, 551, 551, 555, 555, 555, 555, 559, 559, 559, 559, 562, 562, 562, 562, 564, 564, 564, 564, 616, 616, 620, 620, 627, 627, 636, 636, 645, 645, 654, 654, 661, 661, 667, 667, 671, 671, 673, 673], "M": [170, 172, 173, 174, 176, 180, 181, 184, 190, 191, 193, 202, 203, 203, 214, 215, 215, 223, 224, 225, 231, 232, 235, 237, 238, 240, 241, 242, 244, 244, 249, 253, 253, 254, 266, 267, 267, 268, 275, 277, 343, 345, 347, 350, 350, 351, 358, 359, 359, 361, 368, 368, 369, 370, 374, 375, 376, 376, 377, 378, 503, 503, 504, 505, 505, 506, 506, 507, 508, 509, 509, 510, 512, 513, 514, 514, 518, 519, 519, 520, 524, 525, 526, 526, 531, 532, 532, 533, 537, 537, 537, 539, 541, 541, 541, 542, 542, 542, 543, 543, 606, 607, 608, 609, 610, 610, 615, 615, 615, 616, 623, 626, 633, 637, 644, 648, 654, 657, 662, 663], "L": [170, 170, 175, 175, 176, 176, 185, 185, 188, 188, 197, 197, 208, 208, 209, 209, 219, 219, 228, 228, 231, 231, 235, 235, 239, 239, 241, 241, 245, 245, 248, 248, 257, 257, 263, 263, 270, 270, 276, 276, 344, 344, 347, 347, 353, 353, 355, 355, 364, 364, 365, 365, 372, 372, 373, 373, 377, 377, 377, 377, 503, 503, 505, 505, 505, 505, 507, 507, 508, 508, 510, 510, 511, 511, 516, 516, 516, 516, 522, 522, 522, 522, 529, 529, 529, 529, 535, 535, 535, 535, 539, 539, 540, 540, 542, 542, 542, 542, 543, 543, 607, 607, 608, 608, 611, 611, 614, 614, 617, 617, 624, 624, 635, 635, 646, 646, 656, 656, 662, 662]}, "dispersion_cm-1": {"(ζ, 0, 0)": {"ζ = 0": [0, 0, 0, 30, 30, 30, 30, 56, 57, 59, 59, 59, 59, 85, 85, 86, 86, 108, 108, 109, 109, 112, 112, 128, 128, 128, 128, "…", 669, 670, 672, 673, 673], "ζ = 1/4": [127, 128, 132, 132, 133, 136, 141, 142, 149, 152, 155, 155, 168, 169, 169, "…", 658, 662, 664, 668, 668], "ζ = 1/2": [170, 172, 173, 174, 176, 180, 181, 184, 191, 191, 193, 202, 203, 203, 214, "…", 648, 654, 657, 662, 663]}, "(ζ, ζ, 0)": {"ζ = 0": [0, 0, 0, 30, 30, 30, 30, 56, 57, 59, 59, 59, 59, 85, 85, 86, 86, 108, 108, 109, 109, 112, 112, 128, 128, 128, 128, "…", 669, 670, 672, 673, 673], "ζ = 1/3*": [216, 216, 222, 222, 222, 223, 226, 226, 228, 228, 228, 230, 235, 235, 235, 237, 237, 237, 247, 247, 282, 284, "…", 595, 595, 595, 596, 596, 596, 600, 600], "ζ = 1/2": [170, 172, 173, 174, 176, 180, 181, 184, 190, 191, 193, 202, 203, 203, 214, "…", 648, 654, 657, 662, 663]}, "(0, 0, ζ)": {"ζ = 0": [0, 0, 0, 30, 30, 30, 30, 56, 57, 59, 59, 59, 59, 85, 85, 86, 86, 108, 108, 109, 109, 112, 112, 128, 128, 128, 128, "…", 669, 670, 672, 673, 674], "ζ = 1/4*": [8, 8, 14, 23, 23, 38, 38, 42, 52, 52, 66, 66, 70, 79, 79, 92, 92, 98, 103, 103, 114, 114, 124, 124, 125, "…", 668, 670, 672, 673, 674], "ζ = 1/2": [15, 15, 15, 15, 28, 28, 45, 45, 45, 45, 73, 73, 73, 73, 84, 84, 97, 97, 97, 97, 119, 119, 119, 119, 136, 136, 136, 136, 139, 139, 150, 150, 150, 150, 160, 160, 160, 160, 166, 166, 166, 166, 170, 170, 170, 170, 190, 190, 238, 238, "…", 654, 654, 661, 661, 667, 667, 671, 671, 673, 673]}}, "density_of_states": {"bin_width_cm-1": 40, "percent_of_modes": [0, 0, 1, 3, 8, 11, 9, 6, 10, 2, 0, 0, 9, 24, 4, 8, 5]}, "mean_frequency_cm-1": 406, "mean_frequency_by_element_cm-1": {"Be": 511, "S": 300}, "debye_temperature_of_the_mean_frequency_K": 778, "widest_gap_cm-1": 125, "branch_groups": [{"branches": 60, "range_cm-1": [0, 378], "kinetic_energy_percent": {"S": 85, "Be": 15}}, {"branches": 40, "range_cm-1": [503, 564], "kinetic_energy_percent": {"Be": 81, "S": 19}}, {"branches": 20, "range_cm-1": [577, 674], "kinetic_energy_percent": {"Be": 93}}], "zero_point_energy_meV_per_atom": 75.4, "vibrational_free_energy_meV_per_atom": {"50 K": 75, "100 K": 75, "200 K": 69, "298 K": 57, "600 K": -14, "1000 K": -162}, "vibrational_entropy_J_per_K_mol_atoms": {"50 K": 0.3, "100 K": 2.3, "200 K": 8.5, "298 K": 14.8, "600 K": 29.4, "1000 K": 41.4}, "isochoric_heat_capacity_J_per_K_mol_atoms": {"50 K": 1.1, "100 K": 5.3, "200 K": 13.3, "298 K": 18.0, "600 K": 22.8, "1000 K": 24.1}, "isochoric_specific_heat_at_298_K_J_per_g_K": 0.876, "mean_on_site_force_constant_N_per_m": {"Be": 148, "S": 199}, "rms_displacement_along_one_axis_at_298_K_Å": null, "rms_displacement_along_one_axis_at_0_K_Å": null, "rms_displacement_by_axis_at_298_K_Å": null}, "measured": ["Measured on BeS (F-43m): heat capacity 17.1 J/(K·mol of atoms) (298 K).", "Measured on BeS (F-43m): heat capacity 34 J/(mol K), or 17 J/(K·mol of atoms) (298 K).", "Measured on BeS (F-43m): heat capacity 34 J/(mol K) (298 K).", "Measured on BeS (F-43m): standard entropy 8.4 cal/(mol K) (298 K).", "Measured on BeS (cubic, F-43m): standard entropy 34 J/(mol K)."], "ground_state": {"method": "r²SCAN", "program": "dft", "energy_above_hull_meV_per_atom": 0, "magnetic_order": "none"}, "notes_on_the_results": {"notes": ["The mode of 15 cm⁻¹ at A is within the calculation's noise of zero, and so might be imaginary.", "The zone's boundary is listed only where a wave doubles the cell. The softest mode there has 78% of its kinetic energy on S and 22% on Be, and moves the atoms mostly perpendicular to c.", "A mode at Γ or on the zone's boundary is too soft, beside the calculation's noise, to be sure of its frequency or that it's real, so the displacements are unsettled and may be far off, and the sums at 50 to 200 K are less sure than the rest."]}, "run_times": {"this_property": ["r²SCAN single point, 61 runs: from 20 s (40 atoms, 96 k-points) to 87 s (80 atoms, 48 k-points) on 16 vCPUs (AMD EPYC), summing to 45 min.", "r²SCAN single point, 221 runs: from 31 s (80 atoms, 48 k-points) to 4.0 min (160 atoms, 24 k-points) on 16 vCPUs, summing to 7.1 h.", "r²SCAN DFPT permittivity and Born charges with their ground state (40 atoms, 49 k-points, further k-points of its own for the field's response): 74 s on 16 vCPUs (AMD EPYC).", "phonopy, phonon spectrum and thermal properties from given force constants (40 atoms): 9 s on 4 vCPUs (AMD EPYC).", "phonopy, phonon density of states from given force constants (40 atoms): 5 s on 4 vCPUs (AMD EPYC).", "phonopy, phonon dispersion from given force constants (40 atoms): 4 s on 4 vCPUs (AMD EPYC).", "Together these used 126 vCPU-hours."]}}